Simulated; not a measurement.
{"series": "Pairs of Ag on a site of Zn with a defect on a site of Zn in wurtzite ZnO, at the charge +2", "what_changes": "the partner", "about": "These values are gathered from the members' own records, and the series may have further members that aren't given here. A pair of members is compared in the methods that have both. The methods disagree on it if two put it in opposite orders, each by more than any stated margin, and it's otherwise too close to tell if one is within that margin. Signs are counted likewise. A percentage is null where the mean size is within the margin. Agreement between methods doesn't show that they're right.", "quantities": [{"quantity": "the relaxation volume with the Fermi level tied to the conduction band's edge, in Å³", "methods_and_checks": ["Plane-wave PAW DFT, from supercells' stresses, with each method on its own lattice. Against measurements, and as a share of their mean size, HSE06 missed the volumes of 12 dopants in Si, Ge, GaAs and diamond by 20% on average, the pressure shifts of 16 levels in Si, Ge, GaAs and InP by 19%, and the traceless dipoles of 6 defects in Si and diamond by 26%, with every clear sign right. Most of those levels' shifts are largely the band's own. No other host was checked, and so no oxide or nitride."], "members": [{"member": "Si on a site of Zn", "HSE06": 12.2, "DD-r²SCAN": 11.4, "r²SCAN": 10.9}, {"member": "Sn on a site of Zn", "HSE06": 25.0, "DD-r²SCAN": 24.0, "r²SCAN": 23.1}], "agreement": {"margin": 0.7, "all methods": {"on_each_member's_sign": {"agree": 2, "disagree": 0}, "on_each_pair's_order": {"agree": 1, "disagree": 0}}, "DD-r²SCAN against HSE06": {"on_each_member's_sign": {"agree": 2, "disagree": 0}, "on_each_pair's_order": {"agree": 1, "disagree": 0}, "mean_difference": -0.9, "mean_absolute_difference_as_percent_of_the_mean_size": 4.8, "mean_absolute_difference_in_changes_between_members_as_percent_of_their_mean_size": 1.6}, "r²SCAN against HSE06": {"on_each_member's_sign": {"agree": 2, "disagree": 0}, "on_each_pair's_order": {"agree": 1, "disagree": 0}, "mean_difference": -1.6, "mean_absolute_difference_as_percent_of_the_mean_size": 8.6, "mean_absolute_difference_in_changes_between_members_as_percent_of_their_mean_size": 4.7}}}]}